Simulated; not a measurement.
{"property": "how strain changes a point defect's energies", "host": "monoclinic ZrO2", "formula": "ZrO2", "defect": "C on a site of O paired with N on a site of O", "symbol": "C_O–N_O", "method": "Plane-wave PAW DFT, in a supercell of 144 sites with one k-point away from Γ, Gaussian smearing of 0.01 eV and no symmetry, at 0 K and without vibrations, dispersion or spin–orbit coupling. Each charge starts from its own lowest site, structure and spin, which a search of many sites, rebonded shapes and random moves had found in r²SCAN and HSE06, without strain and with an older build. HSE06 relaxed the atoms to 0.005 eV/Å without strain, and to 0.01 at each strain of the series. DD-r²SCAN and r²SCAN each moved the atoms again, without strain. Each method has its own lattice and elastic constants, and its cutoff's middle is 510 eV in HSE06, 570 eV in DD-r²SCAN and 570 eV in r²SCAN. DD-r²SCAN is a dielectric-dependent global hybrid on r²SCAN, whose 20.6% of exact exchange is the inverse of r²SCAN's optical permittivity. Each relaxed cell was searched for lower electronic states, with an open shell's net spin held. A strained one starts from the unstrained structure and magnetic order, so another form may come lower under strain. Dipoles come from the stress less the perfect supercell's, averaged over the defect's own symmetry. Charged formation energies have Kumagai and Oba's correction, with r²SCAN's static permittivity and its slope in the strain. Their dipoles take the band edge's own slope, in place of the program's estimated offset.", "known_error": "Against measurements, and as a share of their mean size, HSE06 missed the volumes of 12 dopants in Si, Ge, GaAs and diamond by 20% on average, the pressure shifts of 16 levels in Si, Ge, GaAs and InP by 19%, and the traceless dipoles of 6 defects in Si and diamond by 26%, with every clear sign right. Most of those levels' shifts are largely the band's own. No other host was checked, and so no oxide or nitride.", "definitions": "Strain and stress are positive in tension. The conventional cell's a lies along x and its b in the plane of x and y, and tensors are listed as xx, yy, zz, yz, xz and xy. The elastic dipole is minus the formation energy's slope in the strain, with the atoms' chemical potentials fixed. The relaxation volume is that energy's slope in the pressure, where 1 Å³ is 6.24 meV/GPa. It's the crystal's change of volume at a fixed number of sites. An atom's listed neighbours are only its nearest, and may leave out bonds that are over about a tenth longer. A charged defect's values depend on where its electrons go, and have the Fermi level tied to the valence band's top unless they name the conduction band. Where a strain splits either edge, dipoles and slopes take its mean, while the series takes the highest valence state and the lowest conduction one. Under biaxial strain the crystal is a film on the named plane with a free face, and under uniaxial stress a bar along the named direction with free sides, both by linear elasticity. The values hold only for the printed form and its copies under the host's symmetry. Any form on an unlike site or along an unlike bond wasn't strained, though it can lie close in energy and have slopes of the other sign.", "notes": ["By the search it can also take the charge -3, +5 and +7, at which it wasn't strained.", "All the methods share a supercell and k-point that needn't have the host's symmetry. Where an unpaired electron has nearly equal orbitals to choose from, that can pick one or turn the dipole."], "host_crystal": {"space_group": "P2_1/c", "a_b_c_Å": {"HSE06": [5.15, 5.197, 5.323], "DD-r²SCAN": [5.135, 5.199, 5.305], "r²SCAN": [5.153, 5.225, 5.33]}, "β_in_HSE06_degrees": 99.6, "volume_per_atom_Å3": {"HSE06": 11.71, "DD-r²SCAN": 11.65, "r²SCAN": 11.8}, "bulk_modulus_GPa": {"HSE06": 203, "DD-r²SCAN": 185, "r²SCAN": 176}, "elastic_constants_in_HSE06_GPa": {"C11": 344, "C12": 177, "C13": 107, "C15": 45, "C22": 393, "C23": 170, "C25": -6, "C33": 293, "C35": 1, "C44": 87, "C46": -10, "C55": 92, "C66": 130}, "band_gap_eV": {"HSE06": 5.3, "DD-r²SCAN": 6.02, "r²SCAN": 4.15}, "gap_under_pressure_meV_per_GPa": {"HSE06": -3.6, "DD-r²SCAN": 1.9, "r²SCAN": 0.8}, "dipole_to_add_per_unit_charge_for_the_conduction_band_in_HSE06_eV": [0.1, 3.7, -3.5, 0.0, -2.1, 0.0]}, "states": [{"charge": 3, "net_spin_μB": 0, "structure_in_HSE06": {"point_group_within_0.1_Å": "1", "in_words": "One C lies between the sites, with 1 N at 1.17 Å. One N has 1 C at 1.17 Å, and lies 0.94 Å from a site of O, which in the perfect crystal has 3 neighbours at a mean 2.08 Å. A site of O, which in the perfect crystal has 3 neighbours at a mean 2.08 Å, is empty, with 3 Zr at 2.26 to 2.40 Å from its middle. The host's other largest moves are Zr by 0.43 Å.", "nearest_atoms_Å": ["C -0.22 -0.09 0.04", "N -0.20 1.06 -0.21", "Zr -1.43 -2.18 -0.23", "Zr 1.23 -1.73 2.10", "Zr 2.05 0.59 -0.76"]}, "Bader_charges_and_volumes_in_HSE06": "C +0.77 e and 9.3 Å³; N -1.59 e and 13.2 Å³; the perfect host's O -1.36 e and 12.7 Å³; the perfect host's Zr +2.73 e and 9.8 Å³", "elastic_dipole_eV": {"HSE06": [3.0, 11.6, 9.6, 0.4, 1.4, 2.7], "DD-r²SCAN": [1.0, 11.8, 5.4, 0.4, 2.1, 2.8], "r²SCAN": [1.4, 11.1, 5.4, 0.4, 1.8, 2.7]}, "relaxation_volume_Å3": {"HSE06": 5.5, "DD-r²SCAN": 2.6, "r²SCAN": 3.0}, "relaxation_volume_with_the_Fermi_level_at_the_conduction_band_Å3": {"HSE06": 3.8, "DD-r²SCAN": 3.5, "r²SCAN": 3.3}, "slopes_of_the_formation_energy": {"meV_per_%_of_biaxial_strain": {"(0 0 1)": {"HSE06": -49, "DD-r²SCAN": -66, "r²SCAN": -63}}, "meV_per_%_of_strain_under_uniaxial_stress": {"[1 0 0]": {"HSE06": 36, "DD-r²SCAN": 55, "r²SCAN": 47}}}}, {"charge": 2, "net_spin_μB": 1, "structure_in_HSE06": {"point_group_within_0.04_Å": "1", "in_words": "One C lies between the sites, with 1 N at 1.22 Å and 1 Zr at 2.28 Å. One N has 1 C at 1.22 Å and 1 Zr at 2.28 Å, and lies 0.86 Å from a site of O, which in the perfect crystal has 3 neighbours at a mean 2.08 Å. A site of O, which in the perfect crystal has 3 neighbours at a mean 2.08 Å, is empty, with 3 Zr at 2.21 to 2.31 Å from its middle. The host's other largest moves are Zr by 0.33 Å. The largest moments, in μB, are 0.30 on C, 0.22 on Zr and 0.18 on N.", "nearest_atoms_Å": ["C -0.13 -0.11 0.04", "N -0.25 1.07 -0.26", "Zr -1.43 -2.12 -0.16", "Zr 1.22 -1.69 2.14", "Zr 1.94 0.58 -0.62"]}, "Bader_charges_and_volumes_in_HSE06": "C +0.33 e and 10.5 Å³; N -1.58 e and 13.1 Å³", "elastic_dipole_eV": {"HSE06": [3.0, 4.8, 4.6, 1.5, 1.6, 2.2], "DD-r²SCAN": [1.8, 4.8, 1.9, 1.4, 2.1, 2.4], "r²SCAN": [2.1, 4.5, 2.2, 1.4, 1.8, 2.3]}, "relaxation_volume_Å3": {"HSE06": 2.9, "DD-r²SCAN": 1.1, "r²SCAN": 1.5}, "relaxation_volume_with_the_Fermi_level_at_the_conduction_band_Å3": {"HSE06": 1.8, "DD-r²SCAN": 1.7, "r²SCAN": 1.8}, "slopes_of_the_formation_energy": {"meV_per_%_of_biaxial_strain": {"(0 0 1)": {"HSE06": -28, "DD-r²SCAN": -40, "r²SCAN": -37}}, "meV_per_%_of_strain_under_uniaxial_stress": {"[1 0 0]": {"HSE06": 4, "DD-r²SCAN": 15, "r²SCAN": 9}}}}, {"charge": 1, "net_spin_μB": 0, "structure_in_HSE06": {"point_group_within_0.1_Å": "1", "in_words": "One N has 1 C at 1.27 Å, 1 Zr at 2.14 Å and 1 Zr at 2.32 Å, and lies 0.77 Å from a site of O, which in the perfect crystal has 3 neighbours at a mean 2.08 Å. One C lies between the sites, with 1 N at 1.27 Å and 2 Zr at 2.33 to 2.34 Å. A site of O, which in the perfect crystal has 3 neighbours at a mean 2.08 Å, is empty, with 1 Zr at 2.01 Å and 2 Zr at 2.19 to 2.27 Å from its middle.", "nearest_atoms_Å": ["N 0.22 -1.03 0.39", "C -0.25 0.13 0.15", "Zr -1.11 2.29 0.17", "Zr 2.01 -0.15 -0.38", "Zr -0.66 0.14 -2.64", "Zr -1.21 -2.84 0.09"]}, "Bader_charges_and_volumes_in_HSE06": "N -1.57 e and 12.7 Å³; C -0.10 e and 11.5 Å³", "elastic_dipole_eV": {"HSE06": [0.7, -1.6, 4.4, 1.8, 0.0, 3.4], "DD-r²SCAN": [0.7, -1.8, 3.8, 1.9, 0.2, 3.6], "r²SCAN": [1.1, -1.5, 4.1, 1.8, 0.1, 3.4]}, "relaxation_volume_Å3": {"HSE06": 1.7, "DD-r²SCAN": 2.1, "r²SCAN": 2.5}, "relaxation_volume_with_the_Fermi_level_at_the_conduction_band_Å3": {"HSE06": 1.1, "DD-r²SCAN": 2.4, "r²SCAN": 2.6}, "slopes_of_the_formation_energy": {"meV_per_%_of_biaxial_strain": {"(0 0 1)": {"HSE06": 51, "DD-r²SCAN": 50, "r²SCAN": 45}}, "meV_per_%_of_strain_under_uniaxial_stress": {"[1 0 0]": {"HSE06": -8, "DD-r²SCAN": -13, "r²SCAN": -16}}}}], "levels": [{"transition": "(+3/+2)", "above_the_valence_band_eV": {"HSE06": 2.97, "DD-r²SCAN": 3.29, "r²SCAN": 2.2}, "growth_of_its_distance_from_the_valence_band_meV_per_GPa": {"HSE06": -16, "DD-r²SCAN": -9, "r²SCAN": -9}, "growth_of_its_distance_from_the_conduction_band_meV_per_GPa": {"HSE06": 13, "DD-r²SCAN": 11, "r²SCAN": 10}}, {"transition": "(+2/+1)", "notes": ["These charges' lowest forms are different centres, on unlike sites, along unlike axes or with their parts exchanged. So this level and its shifts hold only if the defect can move from one to the other."], "above_the_valence_band_eV": {"HSE06": 3.2, "DD-r²SCAN": 3.65, "r²SCAN": 2.48}, "growth_of_its_distance_from_the_valence_band_meV_per_GPa": {"HSE06": -7, "DD-r²SCAN": 6, "r²SCAN": 6}, "growth_of_its_distance_from_the_conduction_band_meV_per_GPa": {"HSE06": 4, "DD-r²SCAN": -4, "r²SCAN": -5}}], "agreement_of_the_methods": "Each of the defect's volumes and slopes has 3 methods. Of the 16 that aren't close to zero, they differ on the sign of 2 (the shift of (+2/+1) from the valence band and the shift of (+2/+1) from the conduction band), and their range is a median 39% of the largest size. They differ on the order of the charges' volumes.", "series_in_HSE06": {"hydrostatic_pressure": {"volume_change_%": [-1.5, 0.0, 1.5], "pressure_GPa": [2.91, 0.0, -3.05], "band_gap_eV": [5.294, 5.296, 5.311], "charge_+3": {"change_in_formation_energy_meV": [74, 0, -136], "the_same_at_the_conduction_band_meV": [67, 0, -91], "mean_distance_from_C_to_its_1_nearest_N_Å": [1.169, 1.169, 1.169], "mean_distance_from_N_to_its_1_nearest_C_Å": [1.169, 1.169, 1.169]}, "charge_+2": {"change_in_formation_energy_meV": [34, 0, -77], "the_same_at_the_conduction_band_meV": [30, 0, -47], "mean_distance_from_C_to_its_1_nearest_N_Å": [1.225, 1.224, 1.224], "mean_distance_from_N_to_its_1_nearest_C_Å": [1.225, 1.224, 1.224]}, "charge_+1": {"change_in_formation_energy_meV": [26, 0, -41], "the_same_at_the_conduction_band_meV": [24, 0, -26], "mean_distance_from_N_to_its_1_nearest_C_Å": [1.273, 1.272, 1.27], "mean_distance_from_C_to_its_1_nearest_N_Å": [1.273, 1.272, 1.27]}, "(+3/+2)_above_the_valence_band_eV": [2.929, 2.968, 3.027], "(+2/+1)_between_different_centres_above_the_valence_band_eV": [3.192, 3.201, 3.237]}, "biaxial_strain_on_(0 0 1)": {"strain_%": [-2.0, -1.0, 0.0, 1.0, 2.0], "stress_GPa": [-8.19, -4.09, 0.0, 3.97, 7.74], "volume_change_per_unit_strain": 1.05, "band_gap_eV": [5.553, 5.396, 5.296, 5.226, 5.17], "rise_of_the_valence_top_beyond_its_mean_slope_meV": [-42, -12, 0, -10, -36], "charge_+3": {"change_in_formation_energy_meV": [-7, 15, 0, -73, -198], "the_same_at_the_conduction_band_meV": [763, 314, 0, -283, -576], "mean_distance_from_C_to_its_1_nearest_N_Å": [1.166, 1.168, 1.169, 1.17, 1.171], "mean_distance_from_N_to_its_1_nearest_C_Å": [1.166, 1.168, 1.169, 1.17, 1.171]}, "charge_+2": {"change_in_formation_energy_meV": [11, 10, 0, -44, -118], "the_same_at_the_conduction_band_meV": [525, 210, 0, -184, -370], "mean_distance_from_C_to_its_1_nearest_N_Å": [1.219, 1.222, 1.224, 1.227, 1.228], "mean_distance_from_N_to_its_1_nearest_C_Å": [1.219, 1.222, 1.224, 1.227, 1.228]}, "charge_+1": {"change_in_formation_energy_meV": [-128, -62, 0, 42, 65], "the_same_at_the_conduction_band_meV": [129, 38, 0, -28, -61], "mean_distance_from_N_to_its_1_nearest_C_Å": [1.271, 1.271, 1.272, 1.272, 1.272], "mean_distance_from_C_to_its_1_nearest_N_Å": [1.271, 1.271, 1.272, 1.272, 1.272]}, "(+3/+2)_above_the_valence_band_eV": [2.986, 2.964, 2.968, 2.997, 3.048], "(+2/+1)_between_different_centres_above_the_valence_band_eV": [3.062, 3.128, 3.201, 3.287, 3.383]}, "uniaxial_stress_along_[1 0 0]": {"strain_%": [-1.0, 0.0, 1.0], "stress_GPa": [-2.3, 0.0, 2.43], "volume_change_per_unit_strain": 0.47, "band_gap_eV": [5.296, 5.296, 5.285], "charge_+3": {"change_in_formation_energy_meV": [-41, 0, 23], "the_same_at_the_conduction_band_meV": [-42, 0, -10], "mean_distance_from_C_to_its_1_nearest_N_Å": [1.169, 1.169, 1.169], "mean_distance_from_N_to_its_1_nearest_C_Å": [1.169, 1.169, 1.169]}, "charge_+2": {"change_in_formation_energy_meV": [-8, 0, -6], "the_same_at_the_conduction_band_meV": [-8, 0, -28], "mean_distance_from_C_to_its_1_nearest_N_Å": [1.224, 1.224, 1.225], "mean_distance_from_N_to_its_1_nearest_C_Å": [1.224, 1.224, 1.225]}, "charge_+1": {"change_in_formation_energy_meV": [7, 0, -11], "the_same_at_the_conduction_band_meV": [7, 0, -22], "mean_distance_from_N_to_its_1_nearest_C_Å": [1.272, 1.272, 1.271], "mean_distance_from_C_to_its_1_nearest_N_Å": [1.272, 1.272, 1.271]}, "(+3/+2)_above_the_valence_band_eV": [3.002, 2.968, 2.939], "(+2/+1)_between_different_centres_above_the_valence_band_eV": [3.215, 3.201, 3.196]}}, "run_times": ["HSE06 relaxation and search for lower states of the perfect supercell, in the DFT code (144 atoms): 37 s on one H200.", "HSE06 relaxation and search for lower states, in the DFT code, 3 runs (144 atoms): 39 to 41 s each on one H100.", "HSE06 relaxations and searches for lower states under strain of the perfect supercell, in the DFT code, 2 runs (144 atoms): 54 to 107 s each on one H100.", "HSE06 relaxations and searches for lower states under strain of the perfect supercell, in the DFT code (144 atoms): 51 s on one H200.", "HSE06 relaxations and searches for lower states under strain, in the DFT code, 3 runs (144 atoms): 242 to 323 s each on one H100.", "DD-r²SCAN relaxation and search for lower states of the perfect supercell, in the DFT code (144 atoms): 49 s on one H200.", "DD-r²SCAN relaxation and search for lower states, in the DFT code, 3 runs (144 atoms): 54 to 61 s each on one H100.", "r²SCAN relaxation and search for lower states of the perfect supercell, in the DFT code (144 atoms): 147 s on 8 vCPUs (AMD EPYC).", "r²SCAN relaxation and search for lower states, in the DFT code, 3 runs (144 atoms): 472 to 1,862 s each on 8 vCPUs (Intel Xeon)."]}